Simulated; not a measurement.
{"formula": "Al2SbTe4", "space_group": "P4/nnc", "property": "lattice thermal conductivity", "of": {"temperature_K": 300}, "method": {"name": "the phonons' Boltzmann equation with three-phonon, four-phonon and isotope scattering, and wave-like tunnelling between branches, on forces from r²SCAN+rVV10", "program": "The DFT code, phono3py 4.13 and FourPhonon 1.3, with our own scripts for the force constants", "known_error": "In our test of r²SCAN near 300 K on 44 crystals that are bonded in three dimensions, it lay typically 13% above single crystals' measured values and 50% above polycrystals', and one in ten was off by a factor of 2."}, "notes": ["The crystal is taken as perfectly ordered, and any mixing of its elements on one kind of site, as in a solid solution, would usually lower the conductivity, and greatly if their masses differ widely.", "The conductivity is a mean over directions, for the perfect lattice as it is at 0 K, whether or not that survives to this temperature.", "The force constants were fitted to the forces in 50 randomly displaced supercells, with Born charges found by perturbation theory with r²SCAN.", "The strongest bonds set the cubic forces' share, which says little of a loosely held atom.", "The carriers' medians are weighted by the heat that each mode carries, and that of the free path needn't be the product of the other two. These medians follow whichever modes still carry the heat, so more scattering can raise them.", "Branches are counted from the lowest at each wavevector.", "The phonons' mesh has 245 wavevectors, and a listed mode's share of the heat is that of all its equivalent wavevectors together. The modes nearest Γ also stand for the longer waves that the mesh misses, so their shares, and those of the lowest frequencies, depend on the mesh.", "Tunnelling between branches is in the conductivity, and is left out of the shares of the heat and of the medians.", "Wavevectors q are in the reciprocal axes of the conventional cell.", "The values leave out spin–orbit coupling.", "The remaining notes are on the crystal's structure and ground state.", "The gap in r²SCAN+rVV10 is typically 20 to 30% too narrow, by our tests.", "With spin–orbit coupling a gap in r²SCAN+rVV10 is usually too narrow, so it needn't be nearer the real one than the gap without."], "caution": "The crystal's structure or ground state is in some doubt; see the notes after the results.", "values": {"conductivity_W_per_m_K": 1.8, "conductivity_by_axis_W_per_m_K": {"a": 1.4, "b": 1.4, "c": 2.5}, "isotopically_pure_conductivity_W_per_m_K": 1.8, "conductivity_in_100_nm_grains_W_per_m_K": 1.1, "conductivity_by_axis_within_one_100_nm_grain_W_per_m_K": {"a": 0.87, "b": 0.87, "c": 1.5}, "frequency_below_which_heat_is_carried_in_100_nm_grains_cm-1": {"50%": 34, "90%": 131}, "percent_of_heat_by_the_lowest_three_branches_in_100_nm_grains": 48, "lattice_thermal_diffusivity_mm2_per_s": 1.5, "isochoric_heat_capacity_MJ_per_m3_K": 1.19, "heat_carriers": {"median_free_path_nm": 59, "median_speed_km_per_s": 1.6, "median_lifetime_ps": 35, "percent_of_heat_capacity_that_carries_half_the_heat": 0.56}, "frequency_below_which_heat_is_carried_cm-1": {"50%": 23, "90%": 98}, "percent_of_heat_by_frequency_cm-1": {"0 to 20": 36, "20 to 40": 38, "40 to 60": 7, "60 to 80": 6, "80 to 100": 2, "100 to 120": 3, "120 to 140": 2, "140 to 160": 0, "over 160": 5}, "percent_of_heat_by_branch": {"1": 16, "2": 23, "3": 27, "4": 4, "5": 5, "6": 1, "7 to 84": 24}, "modes_that_carry_the_most_heat": [{"branch": 3, "at": "q = (0, 0, 1/5)", "equivalent_wavevectors": 2, "frequency_cm-1": 18, "speed_km_per_s": 3.6, "lifetime_ps": 160, "percent_of_heat": 7.1}, {"branch": 3, "at": "q = (1/7, 0, 1/5)", "equivalent_wavevectors": 8, "frequency_cm-1": 23, "speed_km_per_s": 3.0, "lifetime_ps": 46, "percent_of_heat": 5.7}, {"branch": 3, "at": "q = (1/7, 0, 0)", "equivalent_wavevectors": 4, "frequency_cm-1": 16, "speed_km_per_s": 2.7, "lifetime_ps": 68, "percent_of_heat": 4.2}, {"branch": 2, "at": "q = (1/7, 0, 1/5)", "equivalent_wavevectors": 8, "frequency_cm-1": 15, "speed_km_per_s": 1.9, "lifetime_ps": 84, "percent_of_heat": 4.1}, {"branch": 2, "at": "q = (1/7, 0, 0)", "equivalent_wavevectors": 4, "frequency_cm-1": 11, "speed_km_per_s": 1.9, "lifetime_ps": 110, "percent_of_heat": 3.6}, {"branch": 3, "at": "q = (1/7, 1/7, 1/5)", "equivalent_wavevectors": 8, "frequency_cm-1": 27, "speed_km_per_s": 2.6, "lifetime_ps": 36, "percent_of_heat": 3.1}, {"branch": 2, "at": "q = (1/7, 1/7, 1/5)", "equivalent_wavevectors": 8, "frequency_cm-1": 18, "speed_km_per_s": 1.8, "lifetime_ps": 72, "percent_of_heat": 2.9}, {"branch": 1, "at": "q = (1/7, 0, 1/5)", "equivalent_wavevectors": 8, "frequency_cm-1": 13, "speed_km_per_s": 1.6, "lifetime_ps": 72, "percent_of_heat": 2.6}], "heat_capacity_weighted_anharmonic_linewidth_percent_of_frequency": 1.2, "cubic_forces_at_classical_thermal_displacements_percent_of_harmonic": 19, "four_phonon_percent_of_heat_carrying_phonons_scattering": 7, "tunnelling_percent_of_conductivity": 6}, "structure": {"origin_choice": 2, "cell": {"a": 8.251, "c": 13.452}, "sites": [["Al", "4c", 0.25, 0.75, 0.75], ["Al", "4d", 0.25, 0.75, 0], ["Sb", "4e", 0.25, 0.25, 0.1367], ["Te", "16k", 0.0709, 0.5815, 0.1259]], "relaxed_in": "r²SCAN+rVV10", "starting_structure": "a guess, made by putting other elements into another crystal's structure, and relaxing or resizing it with learned potentials"}, "ground_state": {"method": "r²SCAN+rVV10", "program": "dft", "energy_above_hull_meV_per_atom": 0, "magnetic_order": "none"}, "notes_on_the_results": {"notes": ["The conductivity would be 9% higher without four-phonon scattering, and unchanged in the relaxation-time approximation.", "Our own correction for the longest sound waves, which phono3py's mesh samples poorly, gives 15% of the conductivity.", "The grains' walls are taken to scatter every phonon. The conductivity in grains includes 0.11 W/(m K) of tunnelling, which was calculated again with the walls' scattering added to the modes' widths. The values by axis within one grain include tunnelling.", "Tunnelling isn't calculated again for the mean values without four-phonon scattering and with one isotope of each element, but is held at 0.11 W/(m K).", "By the fitted force constants, the lowest optical mode at Γ is 31 cm⁻¹, moving the atoms mostly perpendicular to c, with 63% of its kinetic energy on Te and 34% on Sb; and the lowest mode of the waves that double the cell, at Z, is 22 cm⁻¹, moving the atoms mostly perpendicular to c, with 69% of its kinetic energy on Te and 24% on Sb. Under 40 cm⁻¹ the fit can be off by tens of cm⁻¹, and can hide a weak instability. A mode can be low because its atoms are heavy, so these shares needn't show which atom is held most loosely.", "A separate calculation of its harmonic spectrum, by frozen waves, found no imaginary mode at its own wavevectors.", "The remaining notes are on the crystal's structure and ground state.", "The ground state's band edges weren't searched for again with spin–orbit coupling, so its gap with that may be too wide."]}, "run_times": {"this_property": ["Drawing of randomly displaced supercells: 2 s on 4 vCPUs (AMD EPYC).", "r²SCAN+rVV10 single point, 54 runs: from 9 s (84 atoms, 2 k-points) to 2.6 min (140 atoms, 2×2×2 k-mesh) on 16 vCPUs, summing to 25 min.", "r²SCAN DFPT permittivity and Born charges with their ground state (28 atoms, 18 k-points, 108-point k-mesh for the density and further k-points of its own for the field's response): 68 s on 16 vCPUs (AMD EPYC).", "phono3py and FourPhonon, phonon Boltzmann transport with three-phonon scattering and randomly sampled four-phonon processes, after a fit of force constants to given forces (28 atoms, 245 three-phonon q-points): 3.9 min on 16 vCPUs (AMD EPYC).", "Together these used 8.0 vCPU-hours."]}}